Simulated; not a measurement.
{"reaction": "Co(tmeda)Cl2 + Si2H6 → Co(tmeda)(SiH3)Cl + SiH3Cl", "what": "Silylation in the gas: Cl on Co changes places with SiH3 on the Si of Si2H6.", "abbreviations": {"tmeda": "tetramethylethylenediamine, C6H16N2"}, "about": "One reaction of two uncharged molecules in the gas. The first is a precursor for atomic layer or chemical vapour deposition, a fragment of one or the product of its earlier exchanges, and the other a co-reactant, etchant, by-product or radical that it may meet. Such reactions run where doses overlap, and are only analogues of those on a surface. The reaction was listed by rule, so the same pair may react faster in another way, and its molecules may never have been made. Each is taken as a monomer, though some, such as BH3 and many of Al's, dimerise. Formulas show which atoms are joined, and no multiple bonds.", "method": {"program": "PySCF 2.15.1, in Gaussian basis sets with density fitting. Elements beyond Kr have scalar-relativistic core potentials, and lighter ones no relativity.", "search": "The learned potential OrbMol-v2 searched each molecule's shapes, conformers and spins. It sought the path from random guesses with the bonds half made, and by drawing the free molecules together, and followed each saddle down on both sides. Isomers of one complex are taken to interconvert freely.", "structures": "The lowest few forms of each molecule and the lowest path's saddles were relaxed in ωB97X-D3(BJ), in def2-TZVP with def2-SVP on C and H. So were that path's intermediates, and the reactants' complex and the deepest one where the potential binds them by over 34 kJ/mol, in one whole spin. That functional also gave the harmonic vibrations (by finite differences), the dipoles, the Mayer bond orders and the Hirshfeld charges, whose free atoms are spherical, spin-restricted Hartree–Fock ones.", "energies": "Single points on those structures in def2-TZVPD, with no counterpoise correction. ωB97M-V is the main method, and each molecule has the spin that is lowest in it. Open shells are unrestricted, and so is a singlet saddle, pair's complex or molecule with a partly filled d shell, where ωB97X-D3(BJ) finds that lower. Those states were tested for stability only in that functional, from which the others start. The d⁰ molecules of Cr, Ru and Os were tested too, unless a doubt says otherwise, but are taken as open shells only where all four functionals prefer that by 8 kJ/mol or more, since exact exchange favours it. Other singlet molecules are restricted and untested. r²SCAN has no exact exchange, and usually puts barriers too low. Spin–orbit coupling is left out, but for the levels of free O, OH and halogen atoms, which are from separate first-order PBE0 runs in our DFT code.", "thermal_terms": "Ideal gases at 1 bar, of rigid rotors with unscaled harmonic vibrations, each in one conformer. The entropy of modes under about 100 cm⁻¹ is damped by Grimme's formula. All the methods share these terms.", "rates": "Transition-state theory from the free reactants over each saddle, with Eckart's tunnelling. That is in series with their meeting, as hard spheres 5 Å across, and with the products' parting, by detailed balance with such a meeting (or for a single product, with its falling apart at kT/h). They're forward rates, in the limit of high pressure, with any complex in a steady state. An error of 10 kJ/mol changes one eightfold at 300 °C. The shared entropies' error can be tenfold too, and isn't in the spread."}, "known_errors": ["Against measurements on small molecules, ωB97M-V missed three of our five marks. Its reaction enthalpies are off by 7 kJ/mol on average (8%) in 27 cases with no transition metal, which passed, and by 20 (24%) in 14 with one, which missed. Its 16 rates of abstraction are off threefold on average, which passed. Its 12 other rates are off twentyfold, and their changes between like cases by 106%, which missed. The worst are its only two of transition metals: Ti(NMe2)4 with NH3 is ten million times too slow, for no known reason, and Fe(CO)4 with H2, which changes spin, 20,000 times too fast. Its 20 activation energies are off by 7 kJ/mol (42%), which missed. In that order CCSD(T), which lacks that Ti case, is off by 6%, 16%, elevenfold, eightfold and 21%. Four more cases have no calculated rate. Nearly all the rates are of silanes and germanes, and none is of Mo, W, Ru, Rh or Ir, nor of an exchange between centres, a silylation, an addition to an oxo or a transfer of O.", "In 47 random cases with a rate, most of them small, a separate search from other random starts gave one over ten times higher in 1 (2%), by 300,000 times, and over ten times lower in 2.", "DFT refines only the potential's lowest saddle for a stage, unless that fails. "], "molecules": {"Co(tmeda)Cl2": {"spin": "quartet", "reacting_bonds": ["Co–Cl 2.21 Å, order 0.85"], "charges_e": ["Co +0.26"], "dipole_D": 8.75, "symmetry_number": 2}, "Si2H6": {"spin": "singlet", "reacting_bonds": ["Si–Si 2.33 Å, order 0.95"], "charges_e": ["Si +0.20"], "dipole_D": 0.0, "symmetry_number": 6}, "Co(tmeda)(SiH3)Cl": {"spin": "quartet", "reacting_bonds": ["Co–Si 2.40 Å, order 0.90"], "charges_e": ["Co +0.17"], "dipole_D": 8.72, "symmetry_number": 1}, "SiH3Cl": {"spin": "singlet", "reacting_bonds": ["Si–Cl 2.05 Å, order 1.13"], "charges_e": ["Si +0.34"], "dipole_D": 1.34, "symmetry_number": 3}}, "reaction_enthalpy_at_298_K_kJ_mol": {"ωB97M-V": 57.6, "PW6B95-D3(BJ)": 62.6, "PBE0-D3(BJ)": 62.9, "r²SCAN-D4": 55.0, "range": "7.9 kJ/mol, 13% of their mean size", "signs": "agree"}, "of_which_zero_point_kJ_mol": -0.4, "reaction_entropy_at_298_K_J_mol_K": 9.1, "ωB97M-V_reaction_free_energy_at_1_bar_kJ_mol": {"100 °C": 54.5, "200 °C": 53.9, "300 °C": 53.5, "400 °C": 53.1}, "paths": [{"whole_spin": "quartet", "tries": 168, "path": "The lowest found. A lower one may exist.", "stages": [{"saddle_between": "the reactants' complex and the products' complex, by descents in DFT", "imaginary_mode_cm-1": "208i", "enthalpy_over_the_free_reactants_at_298_K_kJ_mol": {"ωB97M-V": 125.0, "PW6B95-D3(BJ)": 108.4, "PBE0-D3(BJ)": 114.9, "r²SCAN-D4": 104.7, "range": "20.3 kJ/mol, 18% of their mean size", "signs": "agree"}, "of_which_zero_point_kJ_mol": 7.8, "entropy_at_298_K_J_mol_K": -190.1, "parting": ["Co–Cl 2.73 Å, order 0.25", "Si–Si 2.54 Å, order 0.58"], "forming": ["Co–Si 2.57 Å, order 0.46", "Si–Cl 2.25 Å, order 0.75"], "other_bonds_between_the_two": ["Co–Si 2.46 Å, order 0.39", "Co–H 1.93 Å, order 0.19"], "charge_on_the_first_reactants_atoms_e": 0.12, "spin_on_them": 2.8, "structure_Å": "Co 0.00 0.00 0.00; C -0.48 0.28 -3.10; H -1.04 -0.66 -3.07; H -1.16 1.11 -2.88; H -0.07 0.41 -4.12; N 0.61 0.23 -2.11; C 1.49 -0.90 -2.45; H 1.88 -0.79 -3.47; H 0.92 -1.83 -2.37; H 2.32 -0.98 -1.73; C 1.35 1.51 -2.12; H 1.98 1.59 -3.03; H 0.62 2.32 -2.16; C 2.22 1.65 -0.88; H 2.82 2.57 -0.94; H 2.92 0.80 -0.82; N 1.41 1.64 0.36; C 0.76 2.94 0.56; H 1.52 3.73 0.73; H 0.11 2.89 1.44; H 0.15 3.21 -0.30; C 2.30 1.38 1.51; H 1.71 1.38 2.43; H 3.08 2.16 1.58; H 2.77 0.39 1.40; Cl 1.28 -1.68 0.77; Cl -2.11 1.65 -0.48; Si -2.40 -0.55 -0.08; H -3.41 -0.55 -1.18; H -3.07 -1.46 0.90; H -1.24 -1.29 -0.75; Si -1.36 -0.03 2.18; H -1.28 -1.34 2.88; H -2.66 0.61 2.55; H -0.33 0.88 2.76"}]}], "rates": {"°C": [100, 200, 300, 400], "log10_rate_constant_cm3_per_molecule_and_s": {"ωB97M-V": [-33.8, -30.0, -27.4, -25.6], "PW6B95-D3(BJ)": [-31.5, -28.1, -25.9, -24.3], "PBE0-D3(BJ)": [-32.4, -28.9, -26.5, -24.8], "r²SCAN-D4": [-31.0, -27.7, -25.6, -24.0], "range": [2.8, 2.3, 1.8, 1.6]}, "ωB97M-V_log10_chance_per_collision": [-24.3, -20.5, -18.0, -16.2], "ωB97M-V_limited_at_300_°C_by": "a saddle", "ωB97M-V_tunnelling_factor_at_the_highest_saddle": [1.0, 1.0, 1.0, 1.0]}, "run_times": ["search over shapes, conformers and spins, with the learned potential OrbMol-v2, 2 runs (27 to 30 atoms): 89 to 168 s each on 16 vCPUs (AMD EPYC).", "ωB97X-D3(BJ) relaxations and vibrations, and single points in four functionals, in PySCF, 2 runs (27 to 30 atoms): 7,586 to 9,839 s each on 16 vCPUs (AMD EPYC).", "search over shapes, conformers and spins, with the learned potential OrbMol-v2, 2 runs (5 to 8 atoms): 12 to 16 s each on 4 vCPUs (AMD EPYC, Intel Xeon).", "ωB97X-D3(BJ) relaxations and vibrations, and single points in four functionals, in PySCF, 2 runs (5 to 8 atoms): 37 to 60 s each on 4 vCPUs (AMD EPYC).", "search for a reaction's path, with the learned potential OrbMol-v2, 2 runs (35 atoms): 1,890 to 2,811 s each on 16 vCPUs (AMD EPYC).", "ωB97X-D3(BJ) saddle search and vibrations, and single points in four functionals, in PySCF (35 atoms): 30,088 s on 32 vCPUs (AMD EPYC)."]}